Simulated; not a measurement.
{"formula": "TlGdP4O12", "space_group": "C2/c", "property": "Bader charges", "method": {"name": "r²SCAN, with Bader's analysis of the density", "program": "our DFT code", "known_error": "In our tests on over 100 crystals, our DFT code's and VASP's mean charges of an element differed by 0.01 e in the median, and by about 0.3 e at most, in perchlorates, where our DFT code's match a calculation with all the electrons."}, "notes": ["Sites are numbered by element in the order of the structure's list, and are given only where an element's atoms differ by 0.05 e or more.", "A Bader charge is not an oxidation state: in a salt it's usually smaller, and in an alloy it also counts how the atoms share the space.", "Our own script averages the atoms' charges, and gives any maximum of the density on a bond between two like atoms of a non-metal or metalloid to those atoms.", "The values leave out spin–orbit coupling.", "The remaining notes are on the crystal's structure and ground state.", "The gap in r²SCAN is typically 20 to 30% too narrow, by our tests.", "With spin–orbit coupling a gap in r²SCAN is usually too narrow, so it needn't be nearer the real one than the gap without.", "r²SCAN can choose the wrong magnetic order, or give one to a crystal that really has none."], "caution": "The crystal's structure or ground state is in some doubt; see the notes after the results.", "structure": {"cell": {"a": 7.842, "b": 12.676, "c": 10.513, "beta": 110.85}, "sites": [["Tl", "4e", 0, 0.178, 0.25], ["Gd", "4e", 0, 0.8776, 0.25], ["P", "8f", 0.0398, 0.3322, 0.9936], ["P", "8f", 0.2183, 0.4778, 0.4395], ["O", "8f", 0.0591, 0.2488, 0.6052], ["O", "8f", 0.0682, 0.4301, 0.9081], ["O", "8f", 0.1007, 0.3749, 0.4385], ["O", "8f", 0.1452, 0.0063, 0.4205], ["O", "8f", 0.2091, 0.3037, 0.1089], ["O", "8f", 0.2218, 0.0315, 0.6785]], "relaxed_in": "r²SCAN", "starting_structure": "a guess, made by putting other elements into another crystal's structure, and relaxing or resizing it with learned potentials"}, "values": {"mean_charges_e": {"Tl": 0.87, "Gd": 2.37, "P": 3.88, "O": -1.56}, "charges_of_unlike_sites_e": {"O1": -1.54, "O2": -1.61, "O3": -1.62, "O4": -1.54, "O5": -1.54, "O6": -1.53}, "mean_basin_volumes_Å3": {"Tl": 30.2, "Gd": 14.0, "P": 2.9, "O": 15.7}}, "ground_state": {"method": "r²SCAN", "program": "our DFT code", "energy_above_hull_meV_per_atom": 0, "magnetic_order": "ferromagnetic", "kind_of_order_is_decided_in_this_method": false}, "notes_on_the_results": {"notes": ["The remaining notes are on the crystal's structure and ground state.", "The magnetic order is undecided, since the lowest states are too close to rank with confidence."]}, "run_times": {"this_property": ["Our DFT code, r²SCAN single point with Bader charges (36 atoms, 100 k-points, spin-polarised): 2.3 min on 16 vCPUs (Intel Xeon)."]}}